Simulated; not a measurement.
{"formula": "CrPa8S17", "space_group": "C2/m", "property": "plasma frequency and Fermi velocity", "method": {"name": "r²SCAN", "program": "The DFT code and BoltzTraP2 26.3.1", "known_error": "In our tests on 28 metals, its plasma frequencies missed the measured ones by 13% in the median and were mostly too high, most of all in the magnets Fe and FeSn, at 1.7 and 2.6 times the measured."}, "notes": ["BoltzTraP2 interpolated the bands from 846 irreducible k-points. The sums over the Fermi surface are at 300 K, without spin–orbit coupling. The plasma frequency is Drude's, unscreened. All electrons are taken to have one mean free path λ, which isn't calculated. Correlations that make electrons heavier are left out.", "In reality an actinide's 5f bands are much changed by spin–orbit coupling and by correlation, which are left out, so these figures are only a rough guide wherever those bands reach the Fermi level.", "These are the figures of the magnetic order that is given, and can change much with that order.", "The remaining notes are on the crystal's structure and ground state.", "Few compounds of Pa have been made, so a missing competing phase is likelier than usual.", "A partly filled 5f shell has several states in r²SCAN, and a calculation can end in one that is up to 0.1 eV per atom above the lowest, with another gap and another ranking of the magnetic orders.", "r²SCAN puts the filled 5f levels of protactinium too high and the empty ones too low, which can close a gap, and then makes its magnetic order unreliable.", "Without a U, r²SCAN can turn an insulating sulfide or selenide with moments into a metal, as r²SCAN did GaV₄S₈ in our tests, though most such metals had no gap in HSE06 either.", "r²SCAN can give a metal moments that are too large, or that the real one lacks, and can choose the wrong order."], "caution": "The crystal's structure or ground state is in some doubt; see the notes after the results.", "values": {"plasma_frequency_eV": 0.54, "rms_fermi_velocity_1e5_m_per_s": 0.77, "resistivity_times_mean_free_path_1e-16_ohm_m2": 143, "lowest_plasma_frequency_eV": 0.36, "highest_plasma_frequency_eV": 0.76, "resistivity_times_mean_free_path_along_best_axis_1e-16_ohm_m2": 77.5, "resistivity_times_mean_free_path_along_worst_axis_1e-16_ohm_m2": 271, "spin_polarisation_of_current_percent": 100}, "structure": {"cell": {"a": 13.341, "b": 8.471, "c": 10.463, "beta": 101.43}, "sites": [["Cr", "2a", 0, 0, 0], ["Pa", "4i", 0.2036, 0, 0.4578], ["Pa", "4i", 0.3173, 0, 0.9824], ["Pa", "8j", 0.0625, 0.2432, 0.7025], ["S", "2c", 0, 0, 0.5], ["S", "4i", 0.0554, 0, 0.2275], ["S", "4i", 0.2148, 0, 0.7233], ["S", "4i", 0.2993, 0, 0.2447], ["S", "4i", 0.4829, 0, 0.8325], ["S", "8j", 0.127, 0.3049, 0.4639], ["S", "8j", 0.1326, 0.1898, 0.9701]], "relaxed_in": "r²SCAN", "starting_structure": "a guess, made by putting other elements into another crystal's structure, and relaxing or resizing it with learned potentials"}, "ground_state": {"method": "r²SCAN", "program": "dft", "energy_above_hull_meV_per_atom": 0, "magnetic_order": "ferromagnetic"}, "notes_on_the_results": {"notes": ["The plasma frequency is 0.76 eV along b, 0.39 at 10° from [10−1] and 0.36 at 24° from [101], with a root mean square of 0.54.", "The resistivity times λ is 77.5 × 10⁻¹⁶ Ω m² along b, 230 at 8° from a and 271 at 8° from the normal to the ab plane, with a harmonic mean of 143.", "The mean plasma frequency is 0.54 eV for the majority spin and 0.00 eV for the minority spin, which add in squares. In these sums the two spins have 0.41 and 0.00 states per eV and atom. With one relaxation time, the current's spin polarisation is 100%, in favour of the majority spin.", "The remaining notes are on the crystal's structure and ground state.", "The ground state's moments on protactinium are the spins alone, without the orbital moments that spin–orbit coupling brings. The real moments on protactinium, and their order, may be quite different, or they may vanish.", "Spin–orbit coupling takes the ground state's density of states at the Fermi level from 0.47 to 0.70 per eV per atom. So large a change may come from a sharp peak, and is then unreliable."]}, "run_times": {"this_property": ["r²SCAN single point with band energies, 13 runs (26 atoms, 180 k-points, spin-polarised): from 2.3 min to 6.3 min (both of those: bands at 282 k-points) on 16 vCPUs, summing to 48 min.", "BoltzTraP2, band interpolation and Boltzmann transport, 4 runs (26 atoms, 23 bands): from 3 s (43 irreducible k-points) to 8 s (846 irreducible k-points) on 4 vCPUs (AMD EPYC), summing to 17 s.", "Together these used 13 vCPU-hours."]}}